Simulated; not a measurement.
{"material": "Fm-3m MgO(100) on P2₁/c NdPO₄(011)", "family": "junctions of semiconductors and insulators", "design": {"substrate": "NdPO4", "film": "MgO", "fit": 1}, "method": "One abrupt interface between two stoichiometric slabs in vacuum, at 0 K, with the film strained to the substrate. Indices are on the axes of each space group's standard setting. Each crystal was relaxed beforehand in r²SCAN+rVV10 in VASP. The learned potential PET-MAD ranked its faces and endings, and with D3 chose the arrangement, and but for magnetic metals and some other magnets set the film's thinning and inner displacements and each slab's far face, which DFT holds as they are. r²SCAN+rVV10 in our DFT code (PAW, 480 eV, dipole correction) relaxed up to 6 Å on each side of the interface, and the same atoms of each slab alone, for up to three pairs of endings. The values are those of the pair with the highest work of separation less the cost of its two cuts, which is the potential's less what the bare slabs gain in DFT. Band edges are those of the unstrained bulk crystals in HSE06, plus any spin–orbit shift from r²SCAN in VASP, lined up by the atoms' potentials in each slab's middle, and followed to the interface along any field there.", "check_against_measurements": {"summary": "The valence offsets were compared with published measurements on 103 pairs, whatever face was measured, and the conduction offsets on 40, many of them derived from measured gaps. They were 0.91 and 0.93 eV off (root mean square). Half of the valence offsets were within 0.38 eV, but 19 missed by over 1 eV, and the worst by 3.9 eV. Sorted afterwards, those with a face that is said to be made neutral by a partly filled plane, or with a warning of a field, did no better than predicting no change, and those with a gap of over 6 eV were about 1.2 eV off. The work and the dipole are unchecked. About a fifth of the library was added after this comparison: most of its magnets, ordered alloys and semimetals, every crystal of over 24 atoms, and those with Pr, Nd or a noble gas.", "properties": {"valence offset": {"bar": "missed, with a mean error in a change of 0.92 eV, against a bar of 0.35 and 1.76 for predicting no change", "least_change_taken_as_resolved": "0.95 eV"}, "conduction offset": {"bar": "missed, with a mean error in a change of 0.70 eV, against a bar of 0.35 and 1.42 for predicting no change", "least_change_taken_as_resolved": "0.95 eV"}}}, "known_limit": "Our DFT code often warns that a k-mesh, which is shifted off Γ, lacks the crystal's symmetry. For 107 bulk crystals with that warning, the HSE06 gaps were within 0.1 eV of VASP's. Its effect on the slabs is untested.", "warnings": ["The 4f electrons of Nd are held in the core, as for a trivalent atom, by pslibrary's PAW files with an added f projector that was set by agreement with VASP.", "In real NdPO₄, 4f levels can lie inside this gap, which may then be narrower by half an eV or more, and neither code has them.", "Nothing tests how far the two crystals would react in time, or whether this interface could be grown. Other faces, endings or oxygen contents can give very different values."], "substrate": {"formula": "NdPO4", "space_group": "P2_1/c", "lattice_lengths_A": [6.391, 6.945, 8.117], "face": "(011)", "cells_in_the_ending": 1, "outer_planes_before_relaxing": "O, O at 0.7 Å, NdP at 1.1 Å, O₃ at 1.7 Å", "on_the_relaxed_bare_face": "each element's outermost atom lies at a depth of 0.0 Å for O, 1.1 Å for P and 1.2 Å for Nd", "hse06_gap_eV": 7.51, "r2scan_rvv10_gap_without_spin_orbit_coupling_eV": 6.37, "spin_orbit_coupling_included": true, "bare_ionisation_energy_eV": 8.35, "bare_electron_affinity_eV": 0.84}, "film": {"formula": "MgO", "space_group": "Fm-3m", "lattice_lengths_A": [4.185, 4.185, 4.185], "face": "(100)", "cells_in_the_ending": 1, "outer_planes_before_relaxing": "MgO, MgO at 2.1 Å", "on_the_relaxed_bare_face": "each element's outermost atom lies at a depth of 0.0 Å for O and 0.0 Å for Mg", "note": "The lattice lengths are the unstrained crystal's, and the bare levels the strained film's.", "hse06_gap_eV": 6.69, "r2scan_rvv10_gap_without_spin_orbit_coupling_eV": 5.78, "spin_orbit_coupling_included": false, "bare_ionisation_energy_eV": 6.29, "bare_electron_affinity_eV": -0.4}, "fit": "7 cells of MgO(100) on 1 of NdPO₄(011), with [013] along [100], in 60.9 Å² and 222 atoms; the film is strained by +3.4% and −3.8% in the plane and +0.2% along its normal", "values": {"valence_offset_eV": 1.29, "conduction_offset_eV": 0.47, "work_of_separation_J_per_m2": 0.53, "shortest_distance_across_A": 2.0, "interface_dipole_eV": -0.77, "alignment": "staggered (type II), with the lower conduction edge in NdPO₄ and the higher valence edge in MgO"}, "standard_errors": {}, "definitions": {"valence_offset_eV": "The film's valence edge less the substrate's.", "conduction_offset_eV": "The film's conduction edge less the substrate's.", "work_of_separation_J_per_m2": "The energy to part the interface into two relaxed slabs, with the film still strained.", "shortest_distance_across_A": "The shortest distance between an atom of the substrate and one of the film.", "interface_dipole_eV": "How far joining raises the film's levels against the substrate's, from where a common vacuum level puts them."}, "search": ["the learned potential PET-MAD, with D3's dispersion, relaxed 32 placings, and has a work of separation of 0.59 J/m² for this one", "NdPO₄ ends, before relaxing and in one cell of its face, in O, O at 0.7 Å, NdP at 1.1 Å, O₃ at 1.7 Å", "MgO ends, before relaxing and in one cell of its face, in MgO, MgO at 2.1 Å", "the potential has no spin, and was given La in place of Nd"], "other_endings": [], "bonding": "shortest distance across 2.00 Å (Mg–O, the film's atom first); contacts within 1.17 times their covalent radii and 0.7 Å of both atoms' shortest: Mg–O 1.6 per nm² at 2.00 Å, O–Nd 1.6 per nm² at 2.51 Å", "structure": {"cell_A": [[6.391, 0.0, 0.0], [-1.578, 9.537, 0.0], [0.0, 0.0, 51.84]], "symbols": "O O Nd P O O O O O O Nd P P Nd O O O O O O P Nd O O O O Nd P O O O O O O Nd P P Nd O O O O O O P Nd O O O O Nd P O O O O O O Nd P P Nd O O O O O O P Nd O O O O Nd P O O O O O O Nd P P Nd O O O O O O P Nd O O Mg O Mg O Mg O Mg O Mg O Mg O Mg O Mg O Mg O Mg O Mg O Mg O Mg O Mg O Mg O Mg O Mg O Mg O Mg O Mg O Mg O Mg O Mg O Mg O Mg O Mg O Mg O Mg O Mg O Mg O Mg O Mg O Mg O Mg O Mg O Mg O Mg O Mg O Mg O Mg O Mg O Mg O Mg O Mg O Mg O Mg O Mg O Mg O Mg O Mg O Mg O Mg O Mg O Mg O Mg O Mg O Mg O Mg O Mg O Mg O Mg O Mg O Mg O", "substrate_atoms": 96, "positions_from_the_learned_potential_A": [[3.52, 6.54, 6.52], [-0.83, 5.08, 7.25], [1.41, 6.32, 7.68], [4.56, 6.2, 7.59], [-0.91, 7.41, 7.96], [3.25, 2.63, 8.13], [1.69, 8.64, 8.43], [1.27, 4.14, 8.58], [3.71, 5.72, 8.81], [5.23, 0.69, 8.95], [5.36, 3.18, 9.09], [2.19, 3.04, 9.14], [2.63, 9.23, 9.51], [-0.59, 9.08, 9.74], [1.19, 1.93, 9.51], [1.15, 6.54, 10.07], [3.52, 8.17, 10.18], [2.93, 3.51, 10.43], [3.25, 0.3, 10.56], [-0.74, 4.96, 10.76], [0.23, 6.06, 11.2], [3.41, 5.96, 11.25], [5.3, 2.26, 11.46], [-0.65, 7.26, 11.61], [0.66, 0.53, 12.11], [1.18, 5.59, 12.3], [3.03, 1.84, 12.43], [-0.21, 1.72, 12.58], [0.8, 2.76, 13.09], [3.21, 7.58, 13.14], [3.41, 4.22, 13.29], [1.28, 9.19, 13.54], [5.21, 1.24, 13.68], [5.25, 5.78, 13.93], [-0.95, 8.21, 14.02], [2.2, 8.14, 14.15], [4.27, 4.73, 14.47], [1.03, 4.65, 14.6], [1.22, 7.08, 14.69], [2.84, 2.08, 14.94], [5.19, 3.67, 15.08], [3.06, 8.65, 15.34], [3.26, 5.28, 15.48], [0.85, 0.56, 15.53], [1.86, 1.6, 16.02], [5.01, 1.48, 16.1], [-1.12, 7.32, 16.27], [1.01, 2.82, 16.46], [0.65, 5.56, 16.92], [2.78, 1.06, 17.11], [3.04, 6.9, 17.28], [-0.21, 6.78, 17.36], [0.8, 7.82, 17.85], [4.79, 3.1, 17.9], [3.41, 9.27, 18.05], [2.86, 4.71, 18.3], [5.21, 6.3, 18.44], [0.43, 1.3, 18.69], [0.63, 3.73, 18.78], [3.78, 3.66, 18.91], [5.85, 0.25, 19.23], [2.6, 0.17, 19.36], [2.8, 2.6, 19.45], [2.84, 7.14, 19.7], [-1.2, 8.73, 19.84], [4.63, 4.17, 20.1], [4.84, 0.8, 20.24], [0.85, 5.62, 20.29], [1.87, 6.65, 20.8], [5.02, 6.54, 20.92], [0.48, 2.82, 21.08], [1.0, 7.84, 21.29], [2.29, 1.13, 21.79], [2.75, 6.12, 21.93], [4.62, 2.44, 22.07], [1.4, 2.33, 22.2], [2.37, 3.42, 22.67], [4.79, 8.1, 22.8], [5.12, 4.94, 23.04], [4.53, 0.24, 23.27], [0.43, 1.84, 23.28], [0.5, 6.47, 24.0], [0.67, 8.82, 23.6], [3.86, 8.69, 23.88], [-0.49, 5.32, 24.33], [2.75, 5.24, 24.31], [2.86, 7.68, 24.46], [4.35, 2.76, 24.52], [0.47, 4.21, 24.8], [4.83, 9.22, 24.96], [4.89, 5.67, 25.41], [2.4, 1.18, 25.14], [3.45, 2.2, 25.64], [0.17, 2.0, 25.68], [2.7, 3.4, 26.24], [4.4, 1.44, 26.54], [0.53, 2.69, 45.3], [4.98, 3.37, 45.32], [4.98, 3.38, 43.21], [0.53, 2.69, 43.19], [3.04, 4.06, 41.12], [4.98, 3.38, 41.1], [4.99, 3.38, 39.02], [-0.83, 5.42, 39.02], [0.53, 2.69, 36.92], [4.99, 3.38, 36.92], [4.99, 3.38, 34.82], [4.41, 1.33, 34.82], [0.53, 2.7, 32.73], [4.98, 3.38, 32.75], [4.96, 3.4, 30.62], [0.52, 2.7, 30.7], [0.55, 2.74, 28.73], [5.02, 3.39, 28.52], [-0.83, 5.42, 45.3], [3.62, 6.1, 45.32], [3.62, 6.1, 43.21], [-0.83, 5.42, 43.19], [1.68, 6.78, 41.12], [3.62, 6.1, 41.1], [3.62, 6.1, 39.02], [4.2, 8.14, 39.02], [-0.83, 5.42, 36.92], [3.62, 6.1, 36.92], [3.62, 6.1, 34.82], [3.05, 4.06, 34.82], [-0.84, 5.42, 32.72], [3.62, 6.1, 32.74], [3.62, 6.08, 30.59], [-0.84, 5.43, 30.64], [-0.85, 5.43, 28.45], [3.6, 6.1, 28.48], [4.19, 8.14, 45.3], [2.25, 8.82, 45.32], [2.25, 8.83, 43.21], [4.19, 8.14, 43.19], [0.32, 9.51, 41.12], [2.26, 8.82, 41.1], [2.26, 8.83, 39.02], [4.41, 1.33, 39.02], [4.2, 8.14, 36.92], [2.26, 8.83, 36.92], [2.26, 8.83, 34.82], [1.68, 6.78, 34.82], [4.2, 8.14, 32.72], [2.26, 8.82, 32.74], [2.26, 8.81, 30.63], [4.2, 8.15, 30.63], [4.19, 8.13, 28.5], [2.26, 8.8, 28.56], [4.41, 1.33, 45.3], [2.47, 2.01, 45.32], [2.47, 2.01, 43.21], [4.41, 1.33, 43.19], [0.53, 2.69, 41.12], [2.47, 2.01, 41.1], [2.47, 2.01, 39.02], [3.05, 4.06, 39.02], [4.41, 1.33, 36.92], [2.47, 2.01, 36.92], [2.47, 2.01, 34.82], [0.32, 9.51, 34.82], [4.41, 1.33, 32.72], [2.47, 2.01, 32.75], [2.49, 2.02, 30.65], [4.42, 1.33, 30.64], [4.4, 1.31, 28.52], [2.43, 1.99, 28.62], [3.04, 4.06, 45.3], [1.1, 4.74, 45.32], [1.11, 4.74, 43.21], [3.04, 4.06, 43.19], [-0.83, 5.42, 41.12], [1.11, 4.74, 41.1], [1.11, 4.74, 39.02], [1.68, 6.78, 39.02], [3.05, 4.06, 36.92], [1.11, 4.74, 36.92], [1.11, 4.74, 34.82], [0.53, 2.69, 34.82], [3.04, 4.06, 32.72], [1.1, 4.74, 32.75], [1.11, 4.76, 30.63], [3.04, 4.06, 30.65], [3.03, 4.03, 28.34], [1.09, 4.74, 28.53], [1.68, 6.78, 45.3], [-0.26, 7.46, 45.32], [-0.26, 7.46, 43.21], [1.68, 6.78, 43.19], [4.19, 8.14, 41.12], [-0.26, 7.46, 41.1], [-0.26, 7.46, 39.02], [0.32, 9.51, 39.02], [1.68, 6.78, 36.92], [-0.26, 7.46, 36.92], [-0.26, 7.46, 34.82], [-0.83, 5.42, 34.82], [1.68, 6.78, 32.72], [-0.26, 7.46, 32.74], [-0.26, 7.45, 30.62], [1.68, 6.78, 30.65], [1.68, 6.78, 28.54], [-0.26, 7.47, 28.52], [0.32, 9.5, 45.3], [-0.04, 0.65, 45.32], [-0.04, 0.65, 43.21], [0.32, 9.51, 43.19], [4.41, 1.33, 41.12], [-0.04, 0.65, 41.1], [-0.04, 0.65, 39.02], [0.53, 2.69, 39.02], [0.32, 9.51, 36.92], [-0.04, 0.65, 36.92], [-0.04, 0.65, 34.82], [4.2, 8.14, 34.82], [0.32, 9.5, 32.72], [-0.04, 0.65, 32.75], [-0.04, 0.64, 30.63], [0.31, 9.5, 30.66], [0.34, 9.49, 28.58], [-0.0, 0.68, 28.45]], "relaxed_positions_A": [[3.52, 6.54, 6.52], [-0.83, 5.08, 7.25], [1.41, 6.32, 7.68], [4.56, 6.2, 7.59], [-0.91, 7.41, 7.96], [3.25, 2.63, 8.13], [1.69, 8.64, 8.43], [1.27, 4.14, 8.58], [3.71, 5.72, 8.81], [5.23, 0.69, 8.95], [5.36, 3.18, 9.09], [2.19, 3.04, 9.14], [2.63, 9.23, 9.51], [-0.59, 9.08, 9.74], [1.19, 1.93, 9.51], [1.15, 6.54, 10.07], [3.52, 8.17, 10.18], [2.93, 3.51, 10.43], [3.25, 0.3, 10.56], [-0.74, 4.96, 10.76], [0.23, 6.06, 11.2], [3.41, 5.96, 11.25], [5.3, 2.26, 11.46], [-0.65, 7.26, 11.61], [0.66, 0.53, 12.11], [1.18, 5.59, 12.3], [3.03, 1.84, 12.43], [-0.21, 1.72, 12.58], [0.8, 2.76, 13.09], [3.21, 7.58, 13.14], [3.41, 4.22, 13.29], [1.28, 9.19, 13.54], [5.21, 1.24, 13.68], [5.25, 5.78, 13.93], [-0.95, 8.21, 14.02], [2.2, 8.14, 14.15], [4.27, 4.73, 14.47], [1.03, 4.65, 14.6], [1.22, 7.08, 14.69], [2.84, 2.08, 14.94], [5.19, 3.67, 15.08], [3.06, 8.65, 15.34], [3.26, 5.28, 15.48], [0.85, 0.56, 15.53], [1.86, 1.6, 16.02], [5.01, 1.48, 16.1], [-1.12, 7.32, 16.27], [1.01, 2.82, 16.46], [0.65, 5.56, 16.92], [2.78, 1.06, 17.11], [3.04, 6.9, 17.28], [-0.21, 6.78, 17.36], [0.8, 7.82, 17.85], [4.79, 3.1, 17.9], [3.41, 9.27, 18.05], [2.86, 4.71, 18.3], [5.21, 6.3, 18.44], [0.43, 1.3, 18.69], [0.63, 3.73, 18.78], [3.78, 3.66, 18.91], [5.85, 0.25, 19.23], [2.6, 0.17, 19.36], [2.8, 2.6, 19.45], [2.84, 7.14, 19.7], [-1.2, 8.73, 19.84], [4.63, 4.17, 20.1], [4.84, 0.8, 20.24], [0.85, 5.62, 20.29], [1.86, 6.66, 20.79], [5.0, 6.54, 20.88], [0.49, 2.82, 21.0], [0.99, 7.86, 21.25], [2.31, 1.1, 21.68], [2.76, 6.12, 21.9], [4.68, 2.43, 22.03], [1.44, 2.33, 22.09], [2.43, 3.41, 22.53], [4.81, 8.07, 22.72], [5.17, 4.92, 22.83], [4.53, 0.22, 23.09], [0.49, 1.85, 23.2], [0.45, 6.49, 23.93], [0.68, 8.83, 23.52], [3.85, 8.69, 23.76], [-0.55, 5.33, 24.19], [2.63, 5.23, 24.14], [2.81, 7.69, 24.32], [4.38, 2.7, 24.33], [0.4, 4.24, 24.72], [4.81, 9.26, 24.84], [4.72, 5.66, 25.16], [2.57, 1.02, 25.16], [3.51, 2.21, 25.49], [0.32, 2.01, 25.6], [2.54, 3.35, 25.88], [4.54, 1.78, 26.52], [1.17, 3.33, 45.25], [5.62, 4.01, 45.27], [5.62, 4.01, 43.16], [1.17, 3.33, 43.15], [3.69, 4.69, 41.07], [5.63, 4.01, 41.05], [5.63, 4.01, 38.97], [-0.19, 6.06, 38.97], [1.18, 3.33, 36.87], [5.63, 4.01, 36.87], [5.63, 4.01, 34.78], [5.05, 1.97, 34.78], [1.17, 3.34, 32.68], [5.62, 4.01, 32.67], [5.62, 4.02, 30.55], [1.15, 3.32, 30.58], [1.21, 3.4, 28.52], [5.65, 4.01, 28.43], [-0.19, 6.06, 45.25], [4.26, 6.74, 45.27], [4.26, 6.74, 43.16], [-0.19, 6.06, 43.15], [2.32, 7.42, 41.07], [4.26, 6.74, 41.05], [4.26, 6.74, 38.97], [4.84, 8.78, 38.97], [-0.19, 6.06, 36.87], [4.26, 6.74, 36.87], [4.26, 6.74, 34.78], [3.69, 4.7, 34.78], [-0.19, 6.06, 32.67], [4.27, 6.75, 32.67], [4.27, 6.74, 30.55], [-0.19, 6.06, 30.56], [-0.2, 6.06, 28.44], [4.26, 6.73, 28.46], [4.84, 8.78, 45.25], [2.9, 9.46, 45.27], [2.9, 9.46, 43.16], [4.84, 8.78, 43.15], [0.96, 10.14, 41.07], [2.9, 9.46, 41.05], [2.9, 9.46, 38.97], [5.05, 1.97, 38.97], [4.84, 8.78, 36.87], [2.9, 9.46, 36.87], [2.9, 9.46, 34.78], [2.33, 7.42, 34.78], [4.84, 8.78, 32.67], [2.9, 9.47, 32.67], [2.9, 9.46, 30.56], [4.86, 8.81, 30.55], [4.82, 8.74, 28.41], [2.92, 9.42, 28.52], [5.05, 1.97, 45.25], [3.11, 2.65, 45.27], [3.11, 2.65, 43.16], [5.05, 1.97, 43.15], [1.17, 3.33, 41.07], [3.11, 2.65, 41.05], [3.11, 2.65, 38.97], [3.69, 4.7, 38.97], [5.05, 1.97, 36.87], [3.11, 2.65, 36.87], [3.11, 2.65, 34.78], [0.96, 10.15, 34.78], [5.05, 1.97, 32.68], [3.11, 2.65, 32.67], [3.12, 2.65, 30.59], [5.08, 1.96, 30.56], [4.99, 1.97, 28.46], [3.08, 2.67, 28.6], [3.69, 4.69, 45.25], [1.75, 5.37, 45.27], [1.75, 5.38, 43.16], [3.69, 4.69, 43.15], [-0.19, 6.06, 41.07], [1.75, 5.38, 41.05], [1.75, 5.38, 38.97], [2.33, 7.42, 38.97], [3.69, 4.7, 36.87], [1.75, 5.38, 36.87], [1.75, 5.38, 34.78], [1.18, 3.33, 34.78], [3.69, 4.7, 32.67], [1.75, 5.37, 32.67], [1.75, 5.39, 30.57], [3.69, 4.7, 30.58], [3.69, 4.69, 28.45], [1.75, 5.4, 28.44], [2.32, 7.42, 45.25], [0.38, 8.1, 45.27], [0.38, 8.1, 43.16], [2.32, 7.42, 43.15], [4.84, 8.78, 41.07], [0.38, 8.1, 41.05], [0.39, 8.1, 38.97], [0.96, 10.15, 38.97], [2.33, 7.42, 36.87], [0.39, 8.1, 36.87], [0.39, 8.1, 34.78], [-0.19, 6.06, 34.78], [2.32, 7.42, 32.67], [0.39, 8.1, 32.67], [0.38, 8.1, 30.55], [2.32, 7.42, 30.59], [2.33, 7.42, 28.49], [0.38, 8.12, 28.42], [0.96, 10.14, 45.25], [0.6, 1.29, 45.27], [0.6, 1.29, 43.16], [0.96, 10.14, 43.15], [5.05, 1.97, 41.07], [0.6, 1.29, 41.05], [0.6, 1.29, 38.97], [1.18, 3.33, 38.97], [0.96, 10.15, 36.87], [0.6, 1.29, 36.87], [0.6, 1.29, 34.78], [4.84, 8.78, 34.78], [0.96, 10.14, 32.68], [0.6, 1.29, 32.69], [0.6, 1.29, 30.64], [0.93, 10.15, 30.56], [1.0, 10.14, 28.44], [0.62, 1.36, 28.0]], "largest_force_eV_per_A": 0.028}, "run_times": ["structure search with the learned potential PET-MAD and D3 (222 atoms): 468 s on 16 vCPUs (Intel Xeon).", "r²SCAN+rVV10 potentials and edges of a bulk crystal in our DFT code, 2 runs (2 to 24 atoms): 6 to 10 s each on 16 vCPUs (AMD EPYC, Intel Xeon).", "HSE06 band edges of a bulk crystal in our DFT code (24 atoms): 28 s on 60 vCPUs (AMD EPYC).", "HSE06 band edges of a bulk crystal in our DFT code (2 atoms): 4 s on 16 vCPUs (AMD EPYC).", "r²SCAN+rVV10 relaxation of a slab in our DFT code, 4 runs (96 to 222 atoms): 177 to 2,632 s each on 16 vCPUs (AMD EPYC, Intel Xeon).", "r²SCAN+rVV10 single point of a slab in our DFT code, 3 runs (96 to 222 atoms): 49 to 232 s each on 16 vCPUs (AMD EPYC, Intel Xeon)."]}